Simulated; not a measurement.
{"formula": "TaPdTe5", "space_group": "Cmcm", "property": "orbital make-up of the electronic states", "method": {"name": "r²SCAN+rVV10, with Löwdin's projections of the states", "program": "our DFT code", "known_error": "In our tests on 61 crystals, our DFT code and VASP agreed within 0.05 eV on a centre and 1 point on a share nine times in ten, but another choice of orbitals often changes a share by 10 to 60% of itself, and typically moves a centre by 0.1 eV, or by 0.3 for an early metal's d and 0.7 for a metal's p."}, "notes": ["Our DFT code projects the states on free atoms' orbitals, made orthogonal by Löwdin's method, and our own script averages over energy, so counts and shares are approximate.", "A shell's centre is the mean energy of the middle 80% of its filled states, over all its element's atoms, and its marks are the means around their 10% and 90% points. Its count includes its share of the bonds, so a formally empty shell has one too.", "Energies are from the Fermi level, and states are counted down to −12 eV, or −17 for Ta 5d, Te 5s and Te 5p. A shell may have gaps between its marks, so its centre is a mean and needn't be a level. Weight in a distant band can pull a mark far out, and the centre too.", "Densities of states are of both spins, and are converged to about 5%, except beside narrow peaks and in dips. Those at the Fermi level are averaged over about 0.1 eV, so beside a steep edge they take in its tail.", "The rest of the states lies in shells that aren't named, such as most elements' outer s, or in no orbital, as between the atoms. Most metals' empty p shells aren't projected on, so their neighbours' counts and shares take in part of that weight.", "These states are calculated without spin–orbit coupling, which would split Ta 5d and Te 5p."], "structure": {"cell": {"a": 3.718, "b": 13.598, "c": 15.562}, "sites": [["Pd", "4a", 0, 0, 0], ["Ta", "4c", 0, 0.4877, 0.25], ["Te", "4c", 0, 0.8308, 0.25], ["Te", "8f", 0, 0.0985, 0.15], ["Te", "8f", 0, 0.3905, 0.0815]], "relaxed_in": "r²SCAN+rVV10", "starting_structure": "a guess, made by putting other elements into another crystal's structure, and relaxing or resizing it with learned potentials"}, "values": {"filled_shells": {"Pd 4d": {"electrons_per_atom": 9.2, "centre_eV": -3.73, "lower_mark_eV": -5.3, "upper_mark_eV": -2.0}, "Ta 5d": {"electrons_per_atom": 4.0, "centre_eV": -2.85, "lower_mark_eV": null, "upper_mark_eV": -1.0}, "Te 5s": {"electrons_per_atom": 1.9, "centre_eV": -11.43, "lower_mark_eV": -12.8, "upper_mark_eV": -6.9}, "Te 5p": {"electrons_per_atom": 4.1, "centre_eV": -3.13, "lower_mark_eV": -5.6, "upper_mark_eV": -0.9}}, "states_at_the_fermi_level_per_eV_per_atom": 0.24, "mean_states_per_eV_per_atom_in_ranges_from_the_fermi_level": {"−1.5 to 0 eV": 0.53, "−0.3 to 0 eV": 0.27, "0 to 0.3 eV": 0.25, "0 to 1.5 eV": 0.37}, "shares_at_the_fermi_level_percent": {"Te 5p": 71, "Ta 5d": 12, "Pd 4d": 9, "Te 5s": 3, "the rest": 5}, "states_at_the_fermi_level_per_eV_per_atom_of_its_element": {"Pd 4d": 0.16, "Ta 5d": 0.2, "Te 5s": 0.012, "Te 5p": 0.24}}, "ground_state": {"method": "r²SCAN+rVV10", "program": "our DFT code", "energy_above_hull_meV_per_atom": 0, "magnetic_order": "none"}, "notes_on_the_results": {"notes": ["Part of Ta 5d lies far down, among the s bands, which pull its lower mark down to −8.1 eV, so that isn't given as a value.", "Within 1.5 eV of the Fermi level the density of states, per eV and atom and averaged over about 0.1 eV, is highest (0.87) at the lower end of that range. Within 1.5 eV of the Fermi level it is lowest (0.24) at −0.05 eV."]}, "run_times": {"this_property": ["Our DFT code, r²SCAN+rVV10 single point with density of states (14 atoms, 300 k-points, 1,620-point k-mesh for the density of states): 88 s on 16 vCPUs (AMD EPYC)."]}}